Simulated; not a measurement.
{"material": "epitaxial SrZrO₃ on Ge(001), with 0 added O atoms", "what": "A dielectric film's permittivity, and the inverse capacitance of its ideal interface, calculated in r²SCAN+rVV10", "check_against_measurements": "Neither the interface capacitance nor the permittivity was checked against measurements on such a channel. On six capacitors the same method's interface capacitance failed its check, doing worse than guessing. So it is only this model interface's, and shouldn't be taken for a real device's.", "starting_cell": "A slab has 20 Å of the channel, at r²SCAN's lattice from VASP, under 16 Å of the insulator, in a cell of 65 Å² with vacuum on both sides. Hydrogen closes the channel's back, and one of its deep planes is held. The film's crystal is of the Pnma type, strained in the plane by -2.1%. The channel's top atoms form rows of dimers, with half a layer of Sr in their troughs, and the film begins and ends with a plane of its alkaline-earth oxide. The interface has no added oxygen, or one O on each atom of a dimer (four a cell), or one within each dimer too (six). Each was started at three shifts. r²SCAN in our DFT code (PAW, 500 eV) relaxed 9 slabs, to 0.04 eV/Å. The lowest sound one with each amount of oxygen is kept. This one is 5.2 eV above the lowest that was kept, in r²SCAN, with oxygen priced where Ge and quartz-like GeO₂ coexist. The runs that made it aren't among those below.", "relaxation": "r²SCAN+rVV10 in our DFT code relaxed that cell again, to 0.01 eV/Å, on r²SCAN's lattice, at which it leaves the channel in slight tension (about 0.6% in Ge), with no spin and with only its lowest 3 Å held. No atom moved more than 0.38 Å. It wasn't searched for unstable modes.", "warnings": ["The channel is only about 2 to 3 nm thick, so it is a quantum well and not a wafer's inversion layer. The inverse capacitance includes the carriers' depth in it, and so depends on its thickness, on their sign and density, and on whether the interface holds them. In many such cells they spread through the whole well.", "The k-mesh is too coarse to resolve the subbands away from Γ, or any other valleys, and there is no spin–orbit coupling. Neither effect was tested."], "definitions": "The permittivity is along the film's normal. For a film of thickness t, 1/C per area is t/(ε ε₀) plus this one interface's inverse capacitance, and a capacitor's other interface adds its own. t counts from an arbitrary plane between the two sides, at the height 29.18 Å in the structure below, and each Å by which that plane is moved into the film adds 11.29/ε m²/F. A negative value only means that the film acts thinner than t. The added oxide thickness is the same quantity in Å of SiO₂. The channel's quantum capacitance is left out, and is a further term in series, which can be far larger.", "with_relaxed_ions": {"method": "r²SCAN+rVV10, on 3×3 k-points with 0.026 eV of Fermi–Dirac smearing. A charged sheet over the film draws in 3×10¹² holes per cm², and the values come from a straight line through the potential's change in the film. The ions relax in its field, at 0 K, with the film free along its normal and in shear but clamped in its plane. Constant forces cancel those that the first relaxation left.", "program": "Our DFT code (PAW, 500 eV)", "known_error": "The inverse capacitance depends on the model by several m²/F. Two of CaF₂ on Si(111), with 20 and 30 Å of Si, differ by 3.2. Four of SiO₂ on Si(001), with different bonding, were nearly 5 apart in a trial, which missed our bar of 2.9. The permittivity's error is unknown here. In thicker, unstrained crystalline films on metals it was a median of 4% from measurements, but four of five above 30 were 18 to 110% too high.", "warnings": ["Some of these results are doubtful; see the notes after them."], "why_null": "The film is too thin or uneven for one permittivity, which varies by 40% in its middle. The inverse capacitance's own estimated error is 1.0 m²/F.", "errors_from_the_lines_bend_and_any_leak_alone": {"permittivity": 10.0, "inverse_capacitance_m2_per_F": 1.0}, "static_permittivity": null, "inverse_interface_capacitance_m2_per_F": null, "added_oxide_thickness_A": null, "notes_on_the_results": {"warnings": ["The gate stack's results may be inaccurate because the permittivity varies by 39.5% near the middle of the film. Use a thicker film of one material.", "So high a permittivity rests on a soft mode, and is very sensitive to the lattice and the temperature."]}}, "with_frozen_ions": {"method": "r²SCAN+rVV10, on 3×3 k-points with 0.026 eV of Fermi–Dirac smearing. A charged sheet over the film draws in 3×10¹² holes per cm², and the values come from a straight line through the potential's change in the film. The ions are frozen.", "program": "Our DFT code (PAW, 500 eV)", "known_error": "The inverse capacitance depends on the model by several m²/F. Two of CaF₂ on Si(111), with 20 and 30 Å of Si, differ by 3.2. Four of SiO₂ on Si(001), with different bonding, were nearly 5 apart in a trial, which missed our bar of 2.9. The permittivity's error is unknown here. In thicker, unstrained crystalline films on metals it was 5% too high on average.", "warnings": ["Some of these results are doubtful; see the notes after them."], "errors_from_the_lines_bend_and_any_leak_alone": {"permittivity": 0.05, "inverse_capacitance_m2_per_F": 0.2}, "electronic_permittivity": 4.34, "inverse_interface_capacitance_m2_per_F": 9.0, "added_oxide_thickness_A": 3.1, "notes_on_the_results": {"warnings": ["The gate stack's results may be inaccurate because the permittivity varies by 1.2% near the middle of the film. Use a thicker film of one material."]}}, "structure": {"about": "As relaxed above.", "cell_in_the_plane_A": [[8.033, 0.0], [0.0, 8.033]], "symbols": "Ge Ge Ge Ge Ge Ge Ge Ge Ge Ge Ge Ge Ge Ge Ge Ge Ge Ge Ge Ge Ge Ge Ge Ge Ge Ge Ge Ge Ge Ge Ge Ge Ge Ge Ge Ge Ge Ge Ge Ge Ge Ge Ge Ge Ge Ge Ge Ge Ge Ge Ge Ge Ge Ge Ge Ge Ge Ge Ge Ge H H H H H H H H Sr Sr Sr Sr O O O O Sr Sr O O O O Zr Zr Zr Zr O O O O Sr Sr O O O O Sr Sr O O O O Zr Zr Zr Zr O O O O Sr Sr O O O O Sr Sr O O O O Zr Zr Zr Zr O O O O Sr Sr O O O O Sr Sr", "positions_A": "0.65 4.02 27.22; 0.65 0.00 27.20; 3.36 0.00 27.24; 3.37 4.02 27.24; 0.20 6.02 25.73; 0.20 2.01 25.73; 3.81 6.02 25.75; 3.81 2.01 25.75; 2.01 6.02 24.14; 2.01 2.01 24.14; 6.02 6.02 24.48; 6.02 2.01 24.48; 2.01 4.02 22.79; 2.01 0.00 22.79; 6.03 0.00 23.03; 6.02 4.02 23.03; -0.06 4.02 21.50; -0.06 0.00 21.50; 4.08 0.00 21.50; 4.08 4.02 21.50; -0.04 6.02 20.10; -0.04 2.01 20.10; 4.06 6.02 20.10; 4.06 2.01 20.10; 2.01 6.02 18.73; 2.01 2.01 18.73; 6.03 6.02 18.65; 6.03 2.01 18.65; 2.01 4.02 17.31; 2.01 0.00 17.31; 6.03 0.00 17.26; 6.03 4.02 17.26; 0.01 4.02 15.88; 0.01 0.00 15.88; 4.00 0.00 15.88; 4.00 4.02 15.88; 0.01 6.02 14.47; 0.01 2.01 14.47; 4.01 6.02 14.47; 4.01 2.01 14.47; 2.01 6.02 13.06; 2.01 2.01 13.06; 6.03 6.02 13.07; 6.03 2.01 13.07; 2.01 4.02 11.65; 2.01 0.00 11.65; 6.03 0.00 11.66; 6.03 4.02 11.66; 0.00 4.02 10.25; 0.00 0.00 10.25; 4.02 0.00 10.25; 4.02 4.02 10.25; 0.00 6.02 8.85; 0.00 2.01 8.85; 4.02 6.02 8.85; 4.02 2.01 8.85; 2.01 6.02 7.47; 2.01 2.01 7.47; 6.02 6.02 7.47; 6.02 2.01 7.47; 2.01 4.83 6.50; 2.01 7.22 6.50; 2.01 3.21 6.50; 2.01 0.81 6.50; 6.02 4.83 6.50; 6.02 7.22 6.50; 6.02 0.81 6.50; 6.02 3.21 6.50; 6.03 6.03 28.01; 6.03 2.00 28.01; 3.88 8.03 42.89; 0.11 8.03 42.85; 6.17 2.24 43.03; 6.17 5.79 43.03; 2.06 9.78 43.03; 2.06 6.28 43.03; 7.95 4.01 42.91; 4.21 4.01 42.92; 1.55 4.01 41.13; 8.10 9.54 40.87; 8.10 6.52 40.87; 5.60 8.03 41.15; 2.08 2.02 40.98; 6.08 2.00 40.97; 6.08 6.03 40.97; 2.08 6.01 40.98; 6.57 4.01 40.76; 4.09 2.52 41.02; 4.09 5.50 41.02; 2.58 8.03 40.76; -0.01 8.03 38.83; 4.08 8.03 38.76; 2.19 2.25 38.86; 2.19 5.78 38.86; 6.00 9.85 38.84; 5.99 6.21 38.84; 4.11 4.01 38.86; 8.19 4.01 38.86; 5.65 4.01 36.86; 4.11 9.57 36.63; 4.11 6.49 36.63; 1.69 8.03 37.07; 6.12 2.00 36.74; 6.12 6.03 36.74; 2.09 2.01 36.77; 2.09 6.02 36.77; 2.55 4.01 36.53; 8.12 2.49 36.87; 8.12 5.54 36.87; 6.61 8.03 36.60; 4.08 8.03 34.63; 0.07 8.03 34.59; 1.94 9.80 34.70; 1.94 6.27 34.70; 6.23 2.15 34.62; 6.23 5.87 34.62; 8.10 4.01 34.75; 4.23 4.01 34.71; 1.62 4.01 32.80; 8.12 9.54 32.44; 8.12 6.52 32.44; 5.63 8.03 32.63; 2.12 2.02 32.62; 6.14 2.01 32.47; 6.14 6.02 32.47; 2.12 6.01 32.62; 6.62 4.01 32.33; 4.12 2.49 32.70; 4.12 5.54 32.70; 2.57 8.03 32.48; 0.52 8.03 30.53; 4.10 8.03 30.60; 2.13 2.15 30.58; 2.13 5.88 30.58; 5.89 9.96 30.35; 5.88 6.10 30.35; 4.00 4.01 30.64; 8.42 4.01 30.59"}, "run_times": ["r²SCAN+rVV10 relaxation of the stack in our DFT code (138 atoms): 723 s on 16 vCPUs (AMD EPYC).", "r²SCAN+rVV10 gating of the stack with frozen ions in our DFT code (138 atoms): 852 s on 16 vCPUs (AMD EPYC).", "r²SCAN+rVV10 gating of the stack with relaxed ions in our DFT code (138 atoms): 1,890 s on 32 vCPUs (AMD EPYC)."]}